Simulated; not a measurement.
{"series": "Competing phases: perovskite BaTiO₃ with 2 M for Ba in 8 formula units, with its cations in a quasi-random order, stress-free", "what_changes": "M", "about": "These values are gathered from the members' own records, and the series may have further members that aren't given here. A pair of members is compared in the methods that have both. The methods disagree on it if two put it in opposite orders, each by more than any stated margin, and it's otherwise too close to tell if one is within that margin. Signs are counted likewise. A percentage is null where the mean size is within the margin. Agreement between methods doesn't show that they're right.", "quantities": [{"quantity": "its energy over the compounds into which it could split, in meV per formula unit", "methods_and_checks": ["DFT in VASP at 0 K, in small ordered cells, from structures that the learned potential PET-MAD proposed. Each functional has its own relaxations, but for HSE06, which is on the r²SCAN+rVV10 structures. For such cells it has no check against measurements. A doped cell is one arrangement in one shape of cell, either of which can decide the sign of a change."], "members": [{"member": "Ca", "note": "As the cell repeats, its added Ca atoms form endless rows of sites under 4 Å apart.", "r²SCAN+rVV10": 107.6, "PBEsol": 94.7, "LDA": 111.6, "HSE06": 91.7}, {"member": "Pb", "note": "As the cell repeats, its added Pb atoms form endless rows of sites under 4 Å apart.", "r²SCAN+rVV10": 16.0, "PBEsol": 12.7, "LDA": 9.2, "HSE06": 27.3}], "agreement": {"margin": 1.5, "all methods": {"on_each_member's_sign": {"agree": 2, "disagree": 0}, "on_each_pair's_order": {"agree": 1, "disagree": 0}}, "PBEsol against r²SCAN+rVV10": {"on_each_member's_sign": {"agree": 2, "disagree": 0}, "on_each_pair's_order": {"agree": 1, "disagree": 0}, "mean_difference": -8.1, "mean_absolute_difference_as_percent_of_the_mean_size": 13.1, "mean_absolute_difference_in_changes_between_members_as_percent_of_their_mean_size": 10.5}, "LDA against r²SCAN+rVV10": {"on_each_member's_sign": {"agree": 2, "disagree": 0}, "on_each_pair's_order": {"agree": 1, "disagree": 0}, "mean_difference": -1.4, "mean_absolute_difference_as_percent_of_the_mean_size": 8.7, "mean_absolute_difference_in_changes_between_members_as_percent_of_their_mean_size": 11.8}, "HSE06 against r²SCAN+rVV10": {"on_each_member's_sign": {"agree": 2, "disagree": 0}, "on_each_pair's_order": {"agree": 1, "disagree": 0}, "mean_difference": -2.3, "mean_absolute_difference_as_percent_of_the_mean_size": 22.0, "mean_absolute_difference_in_changes_between_members_as_percent_of_their_mean_size": 29.7}}}]}